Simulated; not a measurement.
{"property": "local vibrational modes of a defect", "host": "silicon", "formula": "Si", "defect": "C on a site of Si paired with Sn on a site of Si", "symbol": "C_Si–Sn_Si", "charge": "0", "space_group_of_the_host": "Fd-3m", "series": ["Local modes of C on a site of Si paired with another defect, in silicon", "Local modes of C_Si–Sn_Si in silicon, by charge", "Local modes of C_Si–Sn_Si(0) across hosts"], "method": "Every value is calculated by DFT, and not measured, in the plane-wave PAW program VASP 6.6.1, and is in the meta-GGA r²SCAN unless it's under another method's name. The cell has 216 sites, on the lattice of r²SCAN in our DFT code, with one mean-value k-point, a cutoff of 500 eV and the PAW files C_GW_new, Si and Sn_d. Each run began with a rough one in PBEsol. The form and spin that it starts from were the lowest at this charge in HSE06, in a search of many sites, shapes and spins in our DFT code, on an earlier build, in which this charge is stable for some Fermi levels. That leaves out states whose carrier spreads into the host's bands. Such a search misses a lower form in about 4% of cases. r²SCAN relaxed that start, and moved the light atom (C#1) by ±0.02 Å along three axes. The other force constants began as the perfect supercell's in r²SCAN, with guessed springs for new bonds. Those that a local mode needs were then calculated, by further moves along it, until at least 95% of it lay along calculated moves. That analysis is by our own code. To compare methods, r²SCAN, the screened hybrid HSE06 and the GGAs PBEsol and RPBE were each set to relax the defect in a cell of 64 sites with one k-point, and to move it there along the highest of those modes, up to three (only the highest of a degenerate set), allowing for a small change in their shape. All keep that one lattice. Each method's own would change its values. There is no dispersion term, spin–orbit coupling, temperature or zero-point expansion of the lattice.", "lab_check": "For modes of heavier atoms, r²SCAN passed a check against 45 measured lines in semiconductors, with none in an oxide. It found no mode for one. Its harmonic values of the rest were 2.0% off on average and 9% at worst, and its changes between defects in one host were 8% off, with the right sign in 269 of the 270 that were over 3%. HSE06 was about 2% off, and PBEsol and RPBE 3 to 4% too low. Over both H and heavier atoms, 45 isotope shifts were 4.6% off. Most of the measured lines were read in abstracts, reviews and tables, and no mode in a gap of the host's bands was among them.", "known_error": "In four defects in silicon, a 2×2×2 k-mesh changed the local modes in this cell by at most 1.3%. But it changed the two of H beside Pt by 6% and 25%, and H beside Ag didn't converge on it, so a defect with a deep level and a soft bond can be much further off. Harder PAW files at 950 eV changed 115 defects' modes by 0.5% on average and 7% at most. Moving every atom changed three defects' by at most 0.2%. A mode near a band's edge can count as local in one cell and not in another, and one can be missed if it's weakly localised, above all in a gap, or if it lies mostly on a displaced neighbour. Under 1,000 cm⁻¹ HSE06's values, which come from its forces, are now and then rough. ", "definitions": "A local mode here lies outside the perfect crystal's phonon bands (over 1% above their top, or in a gap and 2.5% clear of them), and has at least 30% of its kinetic energy on the light atoms and their neighbours. The defect's other atoms may have modes of their own, which are given apart, and only where they were calculated and lie over 2% above the bands. The point group is that of the atoms within about 3 Å of the defect, to 0.05 Å. Modes that it makes degenerate are given as one, at their mean, since the cell's shape and its k-points can split them, and can lower the point group too. Wavenumbers are harmonic unless they're called anharmonic, and are for each element's commonest isotope. Whether a mode shows in infrared absorption or Raman scattering isn't calculated. A light atom's force constants and own wavenumbers are with every other atom held, along its three principal axes, and aren't lines of a spectrum. Its quartiles are those of the wavenumbers among which its kinetic energy along that axis is shared once all atoms move. Inside the host's bands these are rough, since they rest mostly on the perfect crystal's force constants, and are no sharp lines. A small v is a vacancy.", "structure_in_r²SCAN": {"shape": "One Sn lies on a 4-fold site of Si, with 1 C at 2.29 Å and 3 Si at 2.57 Å. One C lies on a 4-fold site of Si, with 3 Si at 1.98 Å and 1 Sn at 2.29 Å. Those two atoms are 2.29 Å apart.", "point_group": "C3v", "atoms_Å": {"C#1": "0.000 0.000 0.000", "Si#2": "1.089 -1.087 1.246", "Si#3": "-1.247 -1.087 -1.088", "Si#4": "1.087 1.249 -1.087", "Sn#5": "-1.321 1.321 1.321"}, "largest_force_left_eV/Å": 0.006}, "electrons_in_r²SCAN": {"net_spin_μB": 0, "least_gap_within_one_spin_at_the_k_point_eV": 1.1, "energies_of_other_net_spins_above_it_unrelaxed_with_64_sites_and_one_k_point_eV": {"2 μB": 1.27}}, "top_of_the_host's_phonon_bands_in_r²SCAN": "519 cm⁻¹, from the force constants of a perfect cell of 216 sites.", "local_modes": [{"r²SCAN_wavenumber_cm⁻¹": 632, "degeneracy": 2, "split_in_this_cell_into_cm⁻¹": [634, 629], "lies": "22% above the host's phonon bands", "shares_of_its_kinetic_energy": {"C#1": 0.81, "Si#2": 0.06, "Si#3": 0.06, "Si#4": 0.06}, "isotopes_in_r²SCAN": [{"change": "¹³C in place of ¹²C at C#1", "wavenumber_cm⁻¹": 612, "shift_cm⁻¹": -19.9}], "by_method_with_64_sites_and_one_k_point_cm⁻¹": {"r²SCAN": 628, "HSE06": 646, "PBEsol": 636, "RPBE": 629}, "methods'_range_as_%_of_their_mean": 2.8}, {"r²SCAN_wavenumber_cm⁻¹": 555, "degeneracy": 1, "lies": "7% above the host's phonon bands", "shares_of_its_kinetic_energy": {"C#1": 0.77, "Si#2": 0.05, "Si#3": 0.05, "Si#4": 0.05}, "moves_for_a_longest_of_1": {"C#1": "0.58 -0.56 -0.59", "Si#2": "-0.12 0.12 0.04", "Si#3": "-0.04 0.12 0.12", "Si#4": "-0.12 0.03 0.12"}, "changes_of_bonds_with_those_moves": {"C#1–Si#2": -0.36, "C#1–Si#3": -0.37, "C#1–Si#4": -0.4, "C#1–Sn#5": 1.04}, "direction_of_C#1's_move": "1° from a ⟨111⟩ direction", "isotopes_in_r²SCAN": [{"change": "¹³C in place of ¹²C at C#1", "wavenumber_cm⁻¹": 539, "shift_cm⁻¹": -16.1}], "by_method_with_64_sites_and_one_k_point_cm⁻¹": {"r²SCAN": 560, "HSE06": 579, "PBEsol": 550, "RPBE": 550}, "methods'_range_as_%_of_their_mean": 5.1}], "light_atoms_in_r²SCAN": [{"atom": "C#1", "neighbours_Å": {"Si#2": 1.98, "Si#3": 1.98, "Si#4": 1.981, "Sn#5": 2.288}, "principal_axes": [{"axis": "0.70 -0.02 0.71", "force_constant_eV/Å²": 15.1, "own_wavenumber_cm⁻¹": 585, "quartiles_cm⁻¹": [630, 630, 630]}, {"axis": "-0.41 -0.83 0.38", "force_constant_eV/Å²": 14.9, "own_wavenumber_cm⁻¹": 581, "quartiles_cm⁻¹": [630, 630, 630]}, {"axis": "-0.59 0.56 0.59", "force_constant_eV/Å²": 12.0, "own_wavenumber_cm⁻¹": 522, "quartiles_cm⁻¹": [560, 560, 560]}]}], "bonds_by_method_with_64_sites_and_one_k_point_Å": {"mean from C#1 to Si#2, Si#3 and Si#4": {"r²SCAN": 1.989, "HSE06": 1.985, "PBEsol": 1.98, "RPBE": 1.988}}, "host_crystal": {"primitive_cell_Å": ["0.0000 2.7221 -2.7221", "-2.7221 -2.7221 0.0000", "0.0000 2.7221 2.7221"], "supercell_matrices": {"216 sites": [[-3, -6, -3], [-3, 0, 3], [-3, 0, -3]], "64 sites": [[-2, -4, -2], [-2, 0, 2], [-2, 0, -2]]}}, "run_times": ["r²SCAN relaxation, force constants and local modes, in VASP, in the main cell (216 atoms): 3,017 s on 32 vCPUs (AMD EPYC).", "r²SCAN relaxation and displacements, in VASP, in the small cell (64 atoms): 360 s on 16 vCPUs (AMD EPYC).", "HSE06 relaxation and displacements, in VASP, in the small cell (64 atoms): 607 s on 16 vCPUs (AMD EPYC).", "PBEsol relaxation and displacements, in VASP, in the small cell (64 atoms): 102 s on 16 vCPUs (AMD EPYC).", "RPBE relaxation and displacements, in VASP, in the small cell (64 atoms): 129 s on 16 vCPUs (AMD EPYC).", "r²SCAN single point at another spin, in VASP, in the small cell (64 atoms): 59 s on 16 vCPUs (AMD EPYC)."]}